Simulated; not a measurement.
{"formula": "Sr10N5BrCl4", "space_group": "R-3m", "property": "Bader charges", "method": {"name": "r²SCAN, with Bader's analysis of the density", "program": "our DFT code", "known_error": "In our tests on over 100 crystals, our DFT code's and VASP's mean charges of an element differed by 0.01 e in the median, and by about 0.3 e at most, in perchlorates, where our DFT code's match a calculation with all the electrons."}, "notes": ["A Bader charge is not an oxidation state: in a salt it's usually smaller, and in an alloy it also counts how the atoms share the space.", "Our own script averages the atoms' charges, and gives any maximum of the density on a bond between two like atoms of a non-metal or metalloid to those atoms.", "The remaining notes are on the crystal's structure and ground state.", "The gap in r²SCAN is typically 20 to 30% too narrow, by our tests."], "structure": {"cell": {"a": 3.897, "c": 106.387}, "sites": [["Sr", "6c", 0, 0, 0.0534], ["Sr", "6c", 0, 0, 0.1446], ["Sr", "6c", 0, 0, 0.2547], ["Sr", "6c", 0, 0, 0.3459], ["Sr", "6c", 0, 0, 0.4528], ["N", "3a", 0, 0, 0], ["N", "6c", 0, 0, 0.2013], ["N", "6c", 0, 0, 0.3994], ["Br", "3b", 0, 0, 0.5], ["Cl", "6c", 0, 0, 0.099], ["Cl", "6c", 0, 0, 0.3003]], "relaxed_in": "r²SCAN", "starting_structure": "a guess, made by putting other elements into another crystal's structure, and relaxing or resizing it with learned potentials"}, "values": {"mean_charges_e": {"Sr": 1.44, "N": -2.01, "Br": -0.84, "Cl": -0.87}, "mean_basin_volumes_Å3": {"Sr": 19.0, "N": 22.7, "Br": 36.0, "Cl": 31.7}}, "ground_state": {"method": "r²SCAN", "program": "our DFT code", "energy_above_hull_meV_per_atom": 0, "magnetic_order": "none"}, "run_times": {"this_property": ["Our DFT code, r²SCAN single point with Bader charges (20 atoms, 100 k-points): 35 s on 4 vCPUs (Intel Xeon)."]}}